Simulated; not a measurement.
{"step": "Ru(chd)* + O* → Ru(cyclo[CH2CHCHCHCHCH])* + OH*", "abbreviations": {"chd": "1,3-cyclohexadiene, C6H8"}, "face": "Ru(10-15)", "method": "r²SCAN+rVV10 single points in two plane-wave PAW programs, our DFT code and VASP 6.6.1 (at 600 eV, mostly on its GW or hard potentials, with real-space projectors and from a rough start in RPBE), on a saddle and the minima on its two sides, as rev-vdW-DF2 made them from a learned potential's path. They share the slab of 80 atoms, the k-mesh and the smearing. Both values are without spin, so that they can be compared. rev-vdW-DF2 found no moment at the saddle, though r²SCAN may have a lower, magnetic state. The minima needn't be the lowest states of the reactants and products, and a star marks what is adsorbed. This tests the programs, and says nothing of the functional's own error.", "bonded": {"before": "Ru to 5 Ru; C to 1 Ru; C to 2 Ru; O to 3 Ru", "top": "Ru to 5 Ru; C to 1 Ru; C to 2 Ru; O to 3 Ru", "after": "Ru to 5 Ru; C to 1 Ru (×2); C to 2 Ru; O to 3 Ru"}, "top_above_the_minimum_before_it_eV": {"our DFT code": 0.648, "VASP": 0.646, "difference": "0.002 eV, 0.3% of their mean size"}, "top_above_the_minimum_after_it_eV": {"our DFT code": 0.321, "VASP": 0.315, "difference": "0.006 eV, 1.9% of their mean size"}, "run_times": ["r²SCAN+rVV10 single point on a slab in our DFT code, with a search for lower electronic states, 3 runs (96 atoms): 238 to 280 s each on 16 vCPUs (AMD EPYC)."]}